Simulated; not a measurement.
{"step": "SiBrN(CH3)2* → SiN(CH3)2* + Br*", "face": "tetragonal MoSi₂(110)", "method": "r²SCAN+rVV10 single points in two plane-wave PAW programs, our DFT code and VASP 6.6.1 (at 600 eV, mostly on its GW or hard potentials, with real-space projectors and from a rough start in RPBE), on a saddle and the minima on its two sides, as rev-vdW-DF2 made them from a learned potential's path. They share the slab of 84 atoms, the k-mesh and the smearing. Both values are without spin, so that they can be compared. rev-vdW-DF2 found no moment at the saddle, though r²SCAN may have a lower, magnetic state. The minima needn't be the lowest states of the reactants and products, and a star marks what is adsorbed. This tests the programs, and says nothing of the functional's own error.", "bonded": {"before": "Si to 1 Mo and 1 Si; Br to 1 Mo", "top": "Si to 1 Mo and 2 Si; Br to 1 Mo", "after": "Si to 2 Mo and 2 Si; Br to 1 Mo"}, "top_above_the_minimum_before_it_eV": {"our DFT code": 0.009, "VASP": 0.008, "difference": "0.001 eV, of values near zero"}, "top_above_the_minimum_after_it_eV": {"our DFT code": 0.345, "VASP": 0.355, "difference": "0.010 eV, 2.9% of their mean size"}, "run_times": ["r²SCAN+rVV10 single point on a slab in our DFT code, with a search for lower electronic states, 3 runs (95 atoms): 133 to 394 s each on 16 vCPUs (AMD EPYC, Intel Xeon)."]}